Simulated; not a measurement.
{"formula": "Ag4HgSi2S7", "space_group": "Cc", "property": "effective masses", "method": {"name": "r²SCAN without spin–orbit coupling or phonons, as the bare bands' conductivity masses, averaged over each edge's carriers at 300 K", "program": "The DFT code and BoltzTraP2 26.3.1", "known_error": "In our tests against HSE06 with spin–orbit coupling, r²SCAN's mean masses were 8% off for the electrons of 12 semiconductors and 13% off for the holes of nine, which were mostly too light."}, "notes": ["A carrier's mass is the harmonic mean over directions.", "The distance to the next band is the least at one k-point, among the states within 0.1 eV of the edge.", "Coordinates of k are in the reciprocal axes of the conventional cell.", "The remaining notes are on the crystal's structure and ground state.", "r²SCAN puts Cu's and Ag's filled d levels too high, so such a compound's gap is typically 0.6 to 1.1 eV too narrow, and can close."], "values": {"electron_mass_mₑ": 0.28, "electron_masses_by_direction_mₑ": {"along [101]": 0.23, "along b": 0.31, "at 26° from [10−1]": 0.33}, "electron_density_of_states_mass_mₑ": 0.27, "effective_density_of_conduction_states_at_300_K_per_cm3": 3.5e+18, "conduction_bottom_at": "Γ", "distance_to_the_next_conduction_band_eV": 0.48, "hole_mass_mₑ": 1.3, "hole_masses_by_direction_mₑ": {"along b": 0.72, "at 7° from c": 1.2, "at 7° from the normal to the bc plane": 9.0}, "hole_density_of_states_mass_mₑ": 2.4, "effective_density_of_valence_states_at_300_K_per_cm3": 9.5e+19, "valence_top_at": "near k = (0.08, 0.55, 0.02)", "distance_to_the_next_valence_band_eV": 0.23}, "structure": {"cell": {"a": 17.298, "b": 6.697, "c": 10.551, "beta": 92.41}, "sites": [["Ag", "4a", 0, 0.0954, 0], ["Ag", "4a", 0.0646, 0.2739, 0.3649], ["Ag", "4a", 0.2174, 0.3046, 0.0668], ["Ag", "4a", 0.2758, 0.1708, 0.4532], ["Hg", "4a", 0.4316, 0.1592, 0.1908], ["Si", "4a", 0.1395, 0.1824, 0.7101], ["Si", "4a", 0.3482, 0.3282, 0.7813], ["S", "4a", 0.0545, 0.3259, 0.8217], ["S", "4a", 0.1091, 0.1144, 0.1686], ["S", "4a", 0.1616, 0.3414, 0.5456], ["S", "4a", 0.2436, 0.1739, 0.8443], ["S", "4a", 0.316, 0.3674, 0.2509], ["S", "4a", 0.3888, 0.1913, 0.6142], ["S", "4a", 0.4277, 0.2799, 0.9348]], "relaxed_in": "r²SCAN", "starting_structure": "a guess, made by putting other elements into another crystal's structure, and relaxing or resizing it with learned potentials"}, "ground_state": {"method": "r²SCAN", "program": "dft", "energy_above_hull_meV_per_atom": 3, "magnetic_order": "none"}, "run_times": {"this_property": ["r²SCAN single point with band energies, 6 runs (28 atoms, 24 k-points): from 22 s (bands at 32 k-points) to 2.6 min (bands at 254 k-points) on 16 vCPUs (AMD EPYC), summing to 8.8 min.", "r²SCAN single point with band energies (28 atoms, 24 k-points, bands at 1 k-point): 30 s on 4 vCPUs (AMD EPYC).", "BoltzTraP2, band interpolation and Boltzmann transport (28 atoms, 6 bands, 489 irreducible k-points): 21 s on 4 vCPUs (AMD EPYC).", "Together these used 2.4 vCPU-hours."]}}